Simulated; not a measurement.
{"series": "Pairs of a vacancy of N with a defect on a site of Si in β-Si3N4, at the charge 0", "what_changes": "the partner", "about": "These values are gathered from the members' own records, and the series may have further members that aren't given here. A pair of members is compared in the methods that have both. The methods disagree on it if two put it in opposite orders, each by more than any stated margin, and it's otherwise too close to tell if one is within that margin. Signs are counted likewise. A percentage is null where the mean size is within the margin. Agreement between methods doesn't show that they're right.", "quantities": [{"quantity": "the relaxation volume, in Å³", "methods_and_checks": ["Plane-wave PAW DFT, from supercells' stresses, with each method on its own lattice. Against measurements, and as a share of their mean size, HSE06 missed the volumes of 12 dopants in Si, Ge, GaAs and diamond by 20% on average, the pressure shifts of 16 levels in Si, Ge, GaAs and InP by 19%, and the traceless dipoles of 6 defects in Si and diamond by 26%, with every clear sign right. Most of those levels' shifts are largely the band's own. No other host was checked, and so no oxide or nitride."], "members": [{"member": "Al on a site of Si", "HSE06": -0.3, "DD-r²SCAN": -0.2, "r²SCAN": -0.1}, {"member": "B on a site of Si", "HSE06": -8.4, "DD-r²SCAN": -8.2, "r²SCAN": -8.2}, {"member": "C on a site of Si", "HSE06": -10.1, "DD-r²SCAN": -9.9, "r²SCAN": -9.8}, {"member": "Ge on a site of Si", "HSE06": 1.1, "DD-r²SCAN": 1.1, "r²SCAN": 1.4}, {"member": "Hf on a site of Si", "HSE06": 6.5, "DD-r²SCAN": 6.6, "r²SCAN": 6.6}, {"member": "P on a site of Si", "HSE06": -3.8, "DD-r²SCAN": -3.7, "r²SCAN": -3.5}, {"member": "Ti on a site of Si", "HSE06": 1.3, "DD-r²SCAN": 1.4, "r²SCAN": 1.7}, {"member": "a vacancy of Si", "HSE06": 6.1, "DD-r²SCAN": 5.9, "r²SCAN": 5.7}], "agreement": {"margin": 0.7, "all methods": {"on_each_member's_sign": {"agree": 7, "disagree": 0, "too_close_to_tell": 1}, "on_each_pair's_order": {"agree": 26, "disagree": 0, "too_close_to_tell": 2}}, "DD-r²SCAN against HSE06": {"on_each_member's_sign": {"agree": 7, "disagree": 0, "too_close_to_tell": 1}, "on_each_pair's_order": {"agree": 26, "disagree": 0, "too_close_to_tell": 2}, "mean_difference": 0.075, "mean_absolute_difference_as_percent_of_the_mean_size": 2.7, "mean_absolute_difference_in_changes_between_members_as_percent_of_their_mean_size": 1.9}, "r²SCAN against HSE06": {"on_each_member's_sign": {"agree": 7, "disagree": 0, "too_close_to_tell": 1}, "on_each_pair's_order": {"agree": 26, "disagree": 0, "too_close_to_tell": 2}, "mean_difference": 0.175, "mean_absolute_difference_as_percent_of_the_mean_size": 5.9, "mean_absolute_difference_in_changes_between_members_as_percent_of_their_mean_size": 3.4}}}]}